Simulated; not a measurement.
{"formula": "BaAg2Ga5", "space_group": "Immm", "property": "orbital make-up of the electronic states", "method": {"name": "r²SCAN, with Löwdin's projections of the states", "program": "our DFT code", "known_error": "In our tests on 61 crystals, our DFT code and VASP agreed within 0.05 eV on a centre and 1 point on a share nine times in ten, but another choice of orbitals often changes a share by 10 to 60% of itself, and typically moves a centre by 0.1 eV, or by 0.3 for an early metal's d and 0.7 for a metal's p."}, "notes": ["Our DFT code projects the states on free atoms' orbitals, made orthogonal by Löwdin's method, and our own script averages over energy, so counts and shares are approximate.", "A shell's centre is the mean energy of the middle 80% of its filled states, over all its element's atoms, and its marks are the means around their 10% and 90% points. Its count includes its share of the bonds, so a formally empty shell has one too.", "Energies are from the Fermi level, and states are counted down to −12 eV, or −17 for Ba 5p, Ga 4s and Ga 4p. A shell may have gaps between its marks, so its centre is a mean and needn't be a level. Weight in a distant band can pull a mark far out, and the centre too.", "Densities of states are of both spins, and are converged to about 5%, except beside narrow peaks and in dips. Those at the Fermi level are averaged over about 0.1 eV, so beside a steep edge they take in its tail.", "The rest of the states lies in shells that aren't named, such as most elements' outer s, or in no orbital, as between the atoms. Most metals' empty p shells aren't projected on, so their neighbours' counts and shares take in part of that weight.", "The empty d shell of Ba is projected on for the shares, and not for the counts.", "The d shell of Ba is wide enough to take in part of the neighbours' states, so its weight at the Fermi level can be too high.", "These states are calculated without spin–orbit coupling, which would split Ba 5p."], "values": {"filled_shells": {"Ba 5p": {"electrons_per_atom": 5.9, "centre_eV": -13.69, "lower_mark_eV": -13.8, "upper_mark_eV": -12.8}, "Ag 4d": {"electrons_per_atom": 9.7, "centre_eV": -5.48, "lower_mark_eV": -6.4, "upper_mark_eV": -4.3}, "Ga 4s": {"electrons_per_atom": 1.3, "centre_eV": -5.92, "lower_mark_eV": -9.6, "upper_mark_eV": -1.6}, "Ga 4p": {"electrons_per_atom": 2.2, "centre_eV": -3.32, "lower_mark_eV": -8.2, "upper_mark_eV": -0.6}}, "states_at_the_fermi_level_per_eV_per_atom": 0.34, "mean_states_per_eV_per_atom_in_ranges_from_the_fermi_level": {"−1.5 to 0 eV": 0.39, "−0.3 to 0 eV": 0.35, "0 to 0.3 eV": 0.33, "0 to 1.5 eV": 0.29}, "shares_at_the_fermi_level_percent": {"Ga 4p": 62, "Ga 4s": 13, "Ba 5d": 12, "Ag 4d": 6, "the rest": 7}, "states_at_the_fermi_level_per_eV_per_atom_of_its_element": {"Ba 5d": 0.33, "Ag 4d": 0.077, "Ga 4s": 0.071, "Ga 4p": 0.33}}, "structure": {"cell": {"a": 4.402, "b": 7.309, "c": 10.483}, "sites": [["Ba", "2a", 0, 0, 0], ["Ag", "4j", 0.5, 0, 0.255], ["Ga", "2d", 0.5, 0, 0.5], ["Ga", "8l", 0, 0.1827, 0.365]], "relaxed_in": "r²SCAN", "starting_structure": "a guess, made by putting other elements into a known structure and scaling its cell"}, "ground_state": {"method": "r²SCAN", "program": "our DFT code", "energy_above_hull_meV_per_atom": 99, "magnetic_order": "none"}, "notes_on_the_results": {"notes": ["Within 1.5 eV of the Fermi level the density of states, per eV and atom and averaged over about 0.1 eV, is highest (0.46) at the lower end of that range. Within 1.5 eV of the Fermi level it is lowest (0.19) at +1.05 eV.", "The remaining notes are on the crystal's structure and ground state.", "The crystal's relaxation began in space group C2/m with 8 atoms in the primitive cell, and ended within 0.03 Å of the higher symmetry of space group Immm."]}, "run_times": {"this_property": ["Our DFT code, r²SCAN single point with density of states, 2 runs (8 atoms, 324 k-points, 1,936-point k-mesh for the density of states): 42 to 50 s each on 16 vCPUs (Intel Xeon).", "Of these, the runs added for the analysis of the shells (methods run: r²SCAN) used 13 vCPU-minutes.", "Of these, the runs added for the analysis of the Fermi level (methods run: r²SCAN) used 11 vCPU-minutes.", "A calculation may also rest on runs that weren't added for it."]}}